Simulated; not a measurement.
{"formula": "ZrV3B4", "space_group": "Pmm2", "property": "Bader charges", "method": {"name": "r²SCAN, with Bader's analysis of the density", "program": "our DFT code", "known_error": "In our tests on over 100 crystals, our DFT code's and VASP's mean charges of an element differed by 0.01 e in the median, and by about 0.3 e at most, in perchlorates, where our DFT code's match a calculation with all the electrons."}, "notes": ["Sites are numbered by element in the order of the structure's list, and are given only where an element's atoms differ by 0.05 e or more.", "A Bader charge is not an oxidation state: in a salt it's usually smaller, and in an alloy it also counts how the atoms share the space.", "Our own script averages the atoms' charges, and gives any maximum of the density on a bond between two like atoms of a non-metal or metalloid to those atoms.", "Electrons between the atoms, as in an electride, count as an atom's unless the density has a maximum there."], "structure": {"cell": {"a": 3.025, "b": 3.132, "c": 8.566}, "sites": [["Zr", "1a", 0, 0, 0], ["V", "1b", 0, 0.5, 0.4957], ["V", "1c", 0.5, 0, 0.6901], ["V", "1d", 0.5, 0.5, 0.2289], ["B", "1a", 0, 0, 0.3011], ["B", "1b", 0, 0.5, 0.7681], ["B", "1c", 0.5, 0, 0.4184], ["B", "1d", 0.5, 0.5, 0.8714]], "relaxed_in": "r²SCAN", "starting_structure": "a guess, made by putting other elements into a structure that a learned potential had relaxed, and scaling its cell"}, "values": {"mean_charges_e": {"Zr": 1.4, "V": 1.01, "B": -1.11}, "charges_of_unlike_sites_e": {"V1": 1.11, "V2": 1.1, "V3": 0.82, "B1": -1.13, "B2": -1.0, "B3": -1.11, "B4": -1.2}, "mean_basin_volumes_Å3": {"Zr": 12.7, "V": 9.8, "B": 9.8}}, "ground_state": {"method": "r²SCAN", "program": "our DFT code", "energy_above_hull_meV_per_atom": 111, "magnetic_order": "none"}, "run_times": {"this_property": ["Our DFT code, r²SCAN single point with Bader charges (8 atoms, 1,056 k-points): 33 s on 4 vCPUs (AMD EPYC)."]}}